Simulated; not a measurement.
{"series": "Ordered monolayers: R = 1H,1H,2H,2H-perfluorohexyl; bare Ni(111); 2.75 molecules per nm²", "what_changes": "the head", "about": "These values are gathered from the members' own records, and the series may have further members that aren't given here. A pair of members is compared in the methods that have both. The methods disagree on it if two put it in opposite orders, each by more than any stated margin, and it's otherwise too close to tell if one is within that margin. Signs are counted likewise. A percentage is null where the mean size is within the margin. Agreement between methods doesn't show that they're right.", "quantities": [{"quantity": "the energy of the equation, per molecule, in eV", "methods_and_checks": ["Plane-wave PAW DFT in VASP 6.6.1, at 0 K with no vibrations. rev-vdW-DF2 relaxed the structures, and r²SCAN+rVV10, optB88-vdW and BEEF-vdW are single points on those. These calculations missed our marks against measured monolayers, as their changes of work function are off by 69 to 87%, mostly too negative, and their energies are unchecked. A second, harder search of 55 random layers found a packing over 0.1 eV lower for 3 of them, by up to 0.3 eV (16%). It moved their changes of work function, which depend strongly on the packing, by about 0.14 eV (12%) on average, and by up to 1.6 eV."], "members": [{"member": "R–COOH → RCOO* + ½ H₂", "rev-vdW-DF2": -1.19, "r²SCAN+rVV10": -1.58, "optB88-vdW": -1.52, "BEEF-vdW": -0.99}, {"member": "R–SH → RS* + ½ H₂", "note": "The layer's relaxation hadn't ended, at a largest force of 0.06 eV/Å.", "rev-vdW-DF2": -2.05, "r²SCAN+rVV10": -2.2, "optB88-vdW": -2.23, "BEEF-vdW": -1.61}], "agreement": {"margin": 0.1, "all methods": {"on_each_member's_sign": {"agree": 2, "disagree": 0}, "on_each_pair's_order": {"agree": 1, "disagree": 0}}, "r²SCAN+rVV10 against rev-vdW-DF2": {"on_each_member's_sign": {"agree": 2, "disagree": 0}, "on_each_pair's_order": {"agree": 1, "disagree": 0}, "mean_difference": -0.27, "mean_absolute_difference_as_percent_of_the_mean_size": 16.7, "mean_absolute_difference_in_changes_between_members_as_percent_of_their_mean_size": 27.9}, "optB88-vdW against rev-vdW-DF2": {"on_each_member's_sign": {"agree": 2, "disagree": 0}, "on_each_pair's_order": {"agree": 1, "disagree": 0}, "mean_difference": -0.255, "mean_absolute_difference_as_percent_of_the_mean_size": 15.7, "mean_absolute_difference_in_changes_between_members_as_percent_of_their_mean_size": 17.4}, "BEEF-vdW against rev-vdW-DF2": {"on_each_member's_sign": {"agree": 2, "disagree": 0}, "on_each_pair's_order": {"agree": 1, "disagree": 0}, "mean_difference": 0.32, "mean_absolute_difference_as_percent_of_the_mean_size": 19.8, "mean_absolute_difference_in_changes_between_members_as_percent_of_their_mean_size": 27.9}}}, {"quantity": "the change of work function, in eV", "methods_and_checks": ["Plane-wave PAW DFT in VASP 6.6.1, at 0 K with no vibrations. rev-vdW-DF2 relaxed the structures, and r²SCAN+rVV10, optB88-vdW and BEEF-vdW are single points on those. These calculations missed our marks against measured monolayers, as their changes of work function are off by 69 to 87%, mostly too negative, and their energies are unchecked. A second, harder search of 55 random layers found a packing over 0.1 eV lower for 3 of them, by up to 0.3 eV (16%). It moved their changes of work function, which depend strongly on the packing, by about 0.14 eV (12%) on average, and by up to 1.6 eV."], "members": [{"member": "R–COOH → RCOO* + ½ H₂", "rev-vdW-DF2": -0.51, "r²SCAN+rVV10": -0.43, "optB88-vdW": -0.46, "BEEF-vdW": -0.35}, {"member": "R–SH → RS* + ½ H₂", "note": "The layer's relaxation hadn't ended, at a largest force of 0.06 eV/Å.", "rev-vdW-DF2": -0.22, "r²SCAN+rVV10": -0.14, "optB88-vdW": -0.2, "BEEF-vdW": -0.04}], "agreement": {"margin": 0.3, "all methods": {"on_each_member's_sign": {"agree": 1, "disagree": 0, "too_close_to_tell": 1}, "on_each_pair's_order": {"agree": 0, "disagree": 0, "too_close_to_tell": 1}}, "r²SCAN+rVV10 against rev-vdW-DF2": {"on_each_member's_sign": {"agree": 1, "disagree": 0, "too_close_to_tell": 1}, "on_each_pair's_order": {"agree": 0, "disagree": 0, "too_close_to_tell": 1}, "mean_difference": 0.08, "mean_absolute_difference_as_percent_of_the_mean_size": 21.9, "mean_absolute_difference_in_changes_between_members_as_percent_of_their_mean_size": null}, "optB88-vdW against rev-vdW-DF2": {"on_each_member's_sign": {"agree": 1, "disagree": 0, "too_close_to_tell": 1}, "on_each_pair's_order": {"agree": 0, "disagree": 0, "too_close_to_tell": 1}, "mean_difference": 0.035, "mean_absolute_difference_as_percent_of_the_mean_size": 9.6, "mean_absolute_difference_in_changes_between_members_as_percent_of_their_mean_size": null}, "BEEF-vdW against rev-vdW-DF2": {"on_each_member's_sign": {"agree": 1, "disagree": 0, "too_close_to_tell": 1}, "on_each_pair's_order": {"agree": 0, "disagree": 0, "too_close_to_tell": 1}, "mean_difference": 0.17, "mean_absolute_difference_as_percent_of_the_mean_size": 46.6, "mean_absolute_difference_in_changes_between_members_as_percent_of_their_mean_size": null}}}]}